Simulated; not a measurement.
{"formula": "AuHf4S8", "space_group": "F-43m", "property": "Bader charges", "method": {"name": "r²SCAN, with Bader's analysis of the density", "program": "our DFT code", "known_error": "In our tests on over 100 crystals, our DFT code's and VASP's mean charges of an element differed by 0.01 e in the median, and by about 0.3 e at most, in perchlorates, where our DFT code's match a calculation with all the electrons."}, "notes": ["Sites are numbered by element in the order of the structure's list, and are given only where an element's atoms differ by 0.05 e or more.", "A Bader charge is not an oxidation state: in a salt it's usually smaller, and in an alloy it also counts how the atoms share the space.", "Our own script averages the atoms' charges, and gives any maximum of the density on a bond between two like atoms of a non-metal or metalloid to those atoms.", "Electrons between the atoms, as in an electride, count as an atom's unless the density has a maximum there.", "The values leave out spin–orbit coupling."], "structure": {"cell": {"a": 10.5}, "sites": [["Au", "4a", 0, 0, 0], ["Hf", "16e", 0.3781, 0.3781, 0.3781], ["S", "16e", 0.1338, 0.1338, 0.1338], ["S", "16e", 0.6202, 0.6202, 0.6202]], "relaxed_in": "r²SCAN", "starting_structure": "a guess, made by putting other elements into a structure that a learned potential had relaxed, and scaling its cell"}, "values": {"mean_charges_e": {"Au": 0.28, "Hf": 2.19, "S": -1.13}, "charges_of_unlike_sites_e": {"S1": -1.11, "S2": -1.16}, "mean_basin_volumes_Å3": {"Au": 24.6, "Hf": 12.5, "S": 26.9}}, "ground_state": {"method": "r²SCAN", "program": "our DFT code", "energy_above_hull_meV_per_atom": 98, "magnetic_order": "none"}, "notes_on_the_results": {"notes": ["The remaining notes are on the crystal's structure and ground state.", "The ground state's Fermi level lies about 0.7 eV above a gap of about 0.7 eV, with 1 electron between them for every 13 atoms."]}, "run_times": {"this_property": ["Our DFT code, r²SCAN single point with Bader charges (13 atoms, 7×7×7 k-mesh): 54 s on 4 vCPUs (Intel Xeon)."]}}